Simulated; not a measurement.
{"property": "ideal shear strength", "host": "CrSi2", "host_structure": "C40", "load": "shear on (0 0 0 1) along [-1 2 -1 0]", "series": ["Ideal strengths of C40 CrSi2", "The ideal strength of C40 crystals in shear on (0 0 0 1) along [-1 2 -1 0]"], "definition": "The crystal's (0 0 0 1) planes, whose normal is z, are sheared evenly towards [-1 2 -1 0], which is x, with its atoms and the other five stresses relaxed. The ideal strength is the first peak of the true stress against the engineering strain, along a path that keeps the cell's periodicity and the symmetry that the load leaves. It is an upper bound for a crystal with no defects, and real ones usually fail far below it.", "method": "r²SCAN, PBEsol and RPBE each relaxed the crystal and followed its own path, in VASP 6.6.1 (a patched build), in a cell of 9 atoms with 1,152 k-points and Gaussian smearing of 0.1 eV. All values are from plane waves to 600 eV and the PAW datasets Cr_sv_GW and Si. Stresses were corrected for the basis's Pulay stress. An optimiser of ours relaxed whatever the load's symmetry leaves free, until what was left should change the stress by about 1% or 0.02 GPa, though a point, even the peak, can be some 6% high where the crystal is about to give way. The highest point was then nudged, within that symmetry, and relaxed again more tightly. A fall of under 2% or 0.03 GPa isn't counted as a peak. The peak is the highest calculated point, so its strain can be off by half a step, and its stress can be about 2% low. HSE06 is a single point at r²SCAN's peak, on 36 k-points. Its stress is the slope of its energy along that path, with r²SCAN's change to the finer mesh added, so it only estimates its own peak. The runs had no spin, and at the highest stress a start from parallel moments found no lower state. r²SCAN's path was tested near its highest stress, and further back if it was unstable there. The test took the phonons by finite displacements (Phonopy), at the 3 wavevectors of a supercell of 27 atoms with 64 k-points, and long waves in every direction from the elastic constants under that stress. It misses instabilities at other wavevectors, and any that has healed by that strain. Wavevectors are in the conventional cell's reciprocal vectors. Gaps are those on the k-mesh. There is no spin–orbit coupling, zero-point motion or temperature.", "known_errors": "On the cases calculated so far, the main method missed its check against published measurements, most of them taken from abstracts or at second hand: a crystal's lowest limit in shear differed from the stress at an indenter's first pop-in by 38% (1.9 GPa) at the median of 22 crystals, and was the higher in 12, and the order was right in 83% of the pairs whose measurements differ by over 30%. In a sample of cases, a finer k-mesh with less smearing moved most peaks by under 1%, but several metals' by up to 7%. Where a curve pauses, the mesh can also decide whether that pause counts as the first peak, and so change the value severalfold. Single points in a second code, our DFT code, on the same structures gave most peak stresses within 2%, and all over 1 GPa within 6%. Where PBEsol's peak was estimated in the same way as HSE06's, as a test, it missed that functional's own by 1% at the median, but by over 10% in a few cases.", "peak_stress_GPa": {"r2SCAN": 26.7, "PBEsol": 23.4, "RPBE": 21.8, "HSE06": 33.4}, "agreement": "The methods span 11.6 GPa, or 44% of their mean size.", "strain_at_the_peak_percent": {"r2SCAN": 19.2, "PBEsol": 17.5, "RPBE": 17.5}, "how_the_path_ends": {"r2SCAN, PBEsol and RPBE": "The stress passes through a smooth peak."}, "earlier_instability": "In r²SCAN no tested phonon or long wave is clearly unstable at a strain of 17.5%, where the stress is 97% of its highest.", "peak_stress_over_modulus_under_this_load_r2SCAN": 0.157, "unstrained_crystal": {"space_group": "P6_222 (180)", "conventional_cell_to_which_the_indices_refer": {"r2SCAN": {"a_ang": 4.366, "c_ang": 6.313, "gamma": 120.0}, "PBEsol": {"a_ang": 4.369, "c_ang": 6.318, "gamma": 120.0}, "RPBE": {"a_ang": 4.428, "c_ang": 6.392, "gamma": 120.0}}, "modulus_under_this_load_from_the_elastic_constants_r2SCAN_GPa": 169, "the_same_from_a_parabola_through_the_path's_first_three_points_r2SCAN_GPa": 170, "structure_r2SCAN": {"cell_ang": [[-2.183, -3.781, 0.0], [4.366, 0.0, 0.0], [0.0, 0.0, 6.313]], "atoms_ang": ["Cr -1.091 -1.890 3.157", "Cr 2.183 0.000 1.052", "Cr 1.091 -1.890 5.261", "Si 1.088 -0.628 3.157", "Si 2.183 -2.525 1.052", "Si 3.278 -0.628 5.261", "Si 1.095 -3.153 3.157", "Si 0.000 -1.256 1.052", "Si -1.095 -3.153 5.261"]}}, "path_r2SCAN": {"columns": ["strain_percent", "stress_GPa", "energy_meV_per_atom", "volume_change_percent", "strain_along_z_percent", "the_Cr–Si_bond_that_stretches_most_ang", "gap_eV"], "rows": ["0.0 | 0.0 | 0.0 | 0.0 | 0.0 | 2.454 | 0.57", "1.4 | 2.37 | 1.2 | 0.0 | 0.0 | 2.465 | 0.56", "3.5 | 5.9 | 7.5 | 0.1 | 0.1 | 2.484 | 0.5", "7.0 | 11.7 | 29.7 | 0.2 | 0.3 | 2.518 | 0.35", "10.5 | 17.1 | 66.2 | 0.5 | 0.6 | 2.556 | 0.17", "14.0 | 22.0 | 115.9 | 0.8 | 1.1 | 2.599 | 0.0", "17.5 | 26.0 | 177.0 | 1.2 | 1.8 | 2.646 | 0.0", "18.7 | 26.6 | 200.5 | 1.4 | 2.1 | 2.658 | 0.0", "19.2 | 26.7 | 210.8 | 1.4 | 2.3 | 2.662 | 0.0", "19.7 | 26.5 | 219.2 | 1.5 | 2.4 | 2.665 | 0.0", "20.1 | 25.1 | 227.4 | 1.5 | 2.6 | 2.661 | 0.0", "21.0 | 20.2 | 240.9 | 1.7 | 2.8 | 2.645 | 0.0"]}, "tests_of_stability_r2SCAN": {"columns": ["strain_percent", "lowest_phonon", "stiffness_of_the_softest_long_wave_GPa"], "rows": ["17.5 | 4.98 THz at Γ | 78.0"]}, "path_PBEsol_strain_percent_and_stress_GPa": "0.0 0.0; 1.4 2.23; 3.5 5.56; 7.0 11.0; 10.5 16.0; 14.0 20.4; 17.5 23.4; 19.2 22.9; 21.0 19.6", "path_RPBE_strain_percent_and_stress_GPa": "0.0 0.0; 1.4 2.06; 3.5 5.14; 7.0 10.1; 10.5 14.8; 14.0 18.9; 17.5 21.8; 19.2 21.6; 21.0 17.4", "at_the_highest_stress_r2SCAN": {"space_group": "C2 (5)", "stresses_xx_yy_zz_yz_xz_xy_GPa_tension_positive": [0.02, 0.0, 0.0, 0.0, 26.7, 0.0], "bonds_in_the_cell_with_their_lengths_unstrained_and_here_ang": ["2 Cr–Si: 2.45 to 2.66", "2 Cr–Si: 2.45 to 2.64", "2 Si–Si: 2.45 to 2.60", "2 Cr–Si: 2.45 to 2.57", "2 Si–Si: 2.45 to 2.55", "2 Cr–Si: 2.45 to 2.54", "1 Cr–Si: 2.52 to 2.57", "10 more sets", "1 Cr–Si: 2.52 to 2.45", "2 Cr–Si: 2.45 to 2.38", "2 Cr–Si: 2.45 to 2.36"], "new_neighbours_ang": ["1 Si–Si: 2.64", "1 Si–Si: 2.73", "1 Cr–Cr: 2.74"], "structure": {"cell_ang": [[-2.171, -3.769, 0.0], [4.342, 0.0, 0.0], [1.215, 0.0, 6.458]], "atoms_ang": ["Cr -0.526 -1.903 3.219", "Cr 2.373 0.028 1.076", "Cr 2.146 -1.903 5.392", "Si 1.613 -0.670 3.201", "Si 2.373 -2.424 1.076", "Si 4.349 -0.670 5.410", "Si 1.618 -3.184 3.261", "Si 0.203 -1.169 1.076", "Si 0.002 -3.184 5.350"]}}, "gaps_there_on_HSE06's_mesh_eV": {"HSE06": 0.38, "r2SCAN": 0.0}, "run_times": ["r²SCAN relaxation of the crystal, in VASP (9 atoms): 373 s on 32 vCPUs (AMD EPYC).", "r²SCAN relaxations along the path, in VASP, 4 runs (9 atoms): 720 to 1,299 s each on 32 vCPUs (AMD EPYC, Intel Xeon).", "r²SCAN single point at the peak, and a trial of moments, in VASP (9 atoms): 755 s on 32 vCPUs (Intel Xeon).", "HSE06 single point at the peak, in VASP (9 atoms): 927 s on 32 vCPUs (Intel Xeon).", "r²SCAN single point at the peak, in VASP (9 atoms): 28 s on 32 vCPUs (AMD EPYC).", "r²SCAN phonons and stiffness of the unstrained crystal, in VASP (36 atoms): 6,210 s on 32 vCPUs (AMD EPYC).", "r²SCAN phonons and stiffness of the strained crystal, in VASP (27 atoms): 17,117 s on 32 vCPUs (Intel Xeon).", "PBEsol relaxation of the crystal, in VASP (9 atoms): 60 s on 32 vCPUs (AMD EPYC).", "PBEsol relaxations along the path, in VASP, 2 runs (9 atoms): 278 to 1,393 s each on 32 vCPUs (AMD EPYC).", "RPBE relaxation of the crystal, in VASP (9 atoms): 73 s on 32 vCPUs (AMD EPYC).", "RPBE relaxations along the path, in VASP (9 atoms): 1,274 s on 32 vCPUs (Intel Xeon)."]}